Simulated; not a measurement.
{"material": "Immm K₂PtS₂(011) on F-43m InP(110)", "family": "junctions of semiconductors and insulators", "design": {"substrate": "InP", "film": "K2PtS2", "fit": 1}, "method": "One abrupt interface between two stoichiometric slabs in vacuum, at 0 K, with the film strained to the substrate. Indices are on the axes of each space group's standard setting. Each crystal was relaxed beforehand in r²SCAN+rVV10 in VASP. The learned potential PET-MAD ranked its faces and endings, and with D3 chose the arrangement, and but for magnetic metals and some other magnets set the film's thinning and inner displacements and each slab's far face, which DFT holds as they are. r²SCAN+rVV10 in our DFT code (PAW, 480 eV, dipole correction) relaxed up to 6 Å on each side of the interface, and the same atoms of each slab alone, for up to three pairs of endings. The values are those of the pair with the highest work of separation less the cost of its two cuts, which is the potential's less what the bare slabs gain in DFT. Band edges are those of the unstrained bulk crystals in HSE06, plus any spin–orbit shift from r²SCAN in VASP, lined up by the atoms' potentials in each slab's middle, and followed to the interface along any field there.", "check_against_measurements": {"summary": "The valence offsets were compared with published measurements on 103 pairs, whatever face was measured, and the conduction offsets on 40, many of them derived from measured gaps. They were 0.91 and 0.93 eV off (root mean square). Half of the valence offsets were within 0.38 eV, but 19 missed by over 1 eV, and the worst by 3.9 eV. Sorted afterwards, those with a face that is said to be made neutral by a partly filled plane, or with a warning of a field, did no better than predicting no change, and those with a gap of over 6 eV were about 1.2 eV off. The work and the dipole are unchecked. About a fifth of the library was added after this comparison: most of its magnets, ordered alloys and semimetals, every crystal of over 24 atoms, and those with Pr, Nd or a noble gas.", "properties": {"valence offset": {"bar": "missed, with a mean error in a change of 0.92 eV, against a bar of 0.35 and 1.76 for predicting no change", "least_change_taken_as_resolved": "0.95 eV"}, "conduction offset": {"bar": "missed, with a mean error in a change of 0.70 eV, against a bar of 0.35 and 1.42 for predicting no change", "least_change_taken_as_resolved": "0.95 eV"}}}, "known_limit": "Our DFT code often warns that a k-mesh, which is shifted off Γ, lacks the crystal's symmetry. For 107 bulk crystals with that warning, the HSE06 gaps were within 0.1 eV of VASP's. Its effect on the slabs is untested.", "warnings": ["Nothing tests how far the two crystals would react in time, or whether this interface could be grown. Other faces, endings or oxygen contents can give very different values."], "substrate": {"formula": "InP", "space_group": "F-43m", "lattice_lengths_A": [5.886, 5.886, 5.886], "face": "(110)", "cells_in_the_ending": 1, "outer_planes_before_relaxing": "InP, InP at 2.1 Å", "on_the_relaxed_bare_face": "each element's outermost atom lies at a depth of 0.0 Å for P and 0.7 Å for In", "hse06_gap_eV": 1.38, "r2scan_rvv10_gap_without_spin_orbit_coupling_eV": 1.06, "spin_orbit_coupling_included": true, "bare_ionisation_energy_eV": 5.61, "bare_electron_affinity_eV": 4.23}, "film": {"formula": "K2PtS2", "space_group": "Immm", "lattice_lengths_A": [3.61, 7.057, 9.307], "face": "(011)", "cells_in_the_ending": 1, "outer_planes_before_relaxing": "K, S at 0.5 Å, Pt at 1.7 Å, S at 3.0 Å", "on_the_relaxed_bare_face": "each element's outermost atom lies at a depth of 0.0 Å for K, 0.3 Å for S and 1.6 Å for Pt", "note": "The lattice lengths are the unstrained crystal's, and the bare levels the strained film's.", "hse06_gap_eV": 2.4, "r2scan_rvv10_gap_without_spin_orbit_coupling_eV": 1.49, "spin_orbit_coupling_included": true, "bare_ionisation_energy_eV": 3.6, "bare_electron_affinity_eV": 1.2}, "fit": "6 cells of K₂PtS₂(011) on 5 of InP(110), with [100] along [1-1-2], in 122.5 Å² and 230 atoms; the film is strained by +0.7% and −3.8% in the plane and +1.6% along its normal", "values": {"valence_offset_eV": 0.67, "conduction_offset_eV": 1.69, "work_of_separation_J_per_m2": 0.34, "shortest_distance_across_A": 2.89, "interface_dipole_eV": -1.34, "alignment": "staggered (type II), with the lower conduction edge in InP and the higher valence edge in K₂PtS₂"}, "standard_errors": {}, "definitions": {"valence_offset_eV": "The film's valence edge less the substrate's.", "conduction_offset_eV": "The film's conduction edge less the substrate's.", "work_of_separation_J_per_m2": "The energy to part the interface into two relaxed slabs, with the film still strained.", "shortest_distance_across_A": "The shortest distance between an atom of the substrate and one of the film.", "interface_dipole_eV": "How far joining raises the film's levels against the substrate's, from where a common vacuum level puts them."}, "search": ["the learned potential PET-MAD, with D3's dispersion, relaxed 32 placings, and has a work of separation of 0.39 J/m² for this one", "InP ends, before relaxing and in one cell of its face, in InP, InP at 2.1 Å", "K₂PtS₂ ends, before relaxing and in one cell of its face, in K, S at 0.5 Å, Pt at 1.7 Å, S at 3.0 Å"], "other_endings": [], "bonding": "shortest distance across 2.89 Å (S–In, the film's atom first); contacts within 1.17 times their covalent radii and 0.7 Å of both atoms' shortest: S–In 0.8 per nm² at 2.89 Å, K–P 4.9 per nm² at 3.20–3.39 Å, K–In 2.4 per nm² at 3.67–3.82 Å", "structure": {"cell_A": [[4.162, 5.886, 0.0], [-12.486, 11.772, 0.0], [0.0, 0.0, 57.6]], "symbols": "In P In P In P In P In P In P In P In P In P In P In P In P In P In P In P In P In P In P In P In P In P In P In P In P In P In P In P In P In P In P In P In P In P In P In P In P In P In P In P In P In P In P In P In P In P In P In P In P In P In P In P In P In P In P In P K S Pt S K K S Pt S K K S Pt S K K S Pt S K K S Pt S K K S Pt S K K S Pt S K K S Pt S K K S Pt S K K S Pt S K K S Pt S K K S Pt S K K S Pt S K K S Pt S K K S Pt S K K S Pt S K K S Pt S K K S Pt S K K S Pt S K K S Pt S K K S Pt S K K S Pt S K K S Pt S K K S Pt S K", "substrate_atoms": 110, "positions_from_the_learned_potential_A": [[-8.33, 11.35, 7.32], [-10.41, 10.12, 6.66], [-6.24, 14.7, 8.88], [-8.32, 13.24, 8.98], [-8.32, 11.75, 11.07], [-10.4, 10.27, 11.01], [-6.24, 14.72, 13.12], [-8.32, 13.24, 13.12], [-8.32, 11.77, 15.2], [-10.41, 10.3, 15.2], [-6.24, 14.72, 17.28], [-8.32, 13.24, 17.28], [-8.32, 11.77, 19.36], [-10.41, 10.3, 19.36], [-6.24, 14.72, 21.45], [-8.32, 13.24, 21.45], [-8.31, 11.74, 23.46], [-10.39, 10.27, 23.54], [-6.15, 14.65, 25.61], [-8.33, 13.32, 25.51], [-8.36, 11.45, 27.12], [-10.35, 10.1, 27.8], [-4.16, 5.47, 7.32], [-2.08, 10.12, 6.66], [-2.08, 8.82, 8.88], [-4.16, 7.35, 8.98], [-4.16, 5.87, 11.07], [-2.08, 10.27, 11.01], [-2.08, 8.83, 13.12], [-4.16, 7.36, 13.12], [-4.16, 5.89, 15.2], [-2.08, 10.3, 15.2], [-2.08, 8.83, 17.28], [-4.16, 7.36, 17.28], [-4.16, 5.89, 19.36], [-2.08, 10.3, 19.36], [-2.08, 8.83, 21.45], [-4.16, 7.36, 21.45], [-4.16, 5.88, 23.48], [-2.09, 10.31, 23.51], [-2.08, 8.84, 25.58], [-4.19, 7.4, 25.57], [-4.12, 5.48, 27.14], [-2.0, 10.08, 27.8], [-4.16, 11.35, 7.32], [-6.24, 10.12, 6.66], [-6.24, 8.82, 8.88], [-4.16, 13.24, 8.98], [-4.16, 11.75, 11.07], [-6.24, 10.27, 11.01], [-6.24, 8.83, 13.12], [-4.16, 13.24, 13.12], [-4.16, 11.77, 15.2], [-6.24, 10.3, 15.2], [-6.24, 8.83, 17.28], [-4.16, 13.24, 17.28], [-4.16, 11.77, 19.36], [-6.24, 10.3, 19.36], [-6.24, 8.83, 21.45], [-4.16, 13.24, 21.45], [-4.18, 11.78, 23.56], [-6.24, 10.26, 23.57], [-6.31, 8.84, 25.71], [-4.14, 13.12, 25.77], [-4.16, 11.4, 27.76], [-6.37, 10.17, 27.92], [-8.33, 17.24, 7.32], [2.08, 4.23, 6.66], [-10.4, 14.7, 8.88], [0.0, 1.47, 8.98], [-8.32, 17.64, 11.07], [2.08, 4.38, 11.01], [2.08, 2.94, 13.12], [0.0, 1.47, 13.12], [0.0, 0.0, 15.2], [2.08, 4.41, 15.2], [2.08, 2.94, 17.28], [0.0, 1.47, 17.28], [0.0, 0.0, 19.36], [2.08, 4.41, 19.36], [2.08, 2.94, 21.45], [0.0, 1.47, 21.45], [-12.47, 11.76, 23.5], [2.08, 4.41, 23.53], [2.05, 2.97, 25.64], [0.01, 1.46, 25.62], [-8.27, 17.21, 27.25], [2.06, 4.31, 27.84], [-0.0, 5.47, 7.32], [-2.08, 4.23, 6.66], [-2.08, 2.93, 8.88], [0.0, 7.35, 8.98], [0.0, 5.87, 11.07], [-2.08, 4.38, 11.01], [-2.08, 2.94, 13.12], [0.0, 7.36, 13.12], [0.0, 5.89, 15.2], [-2.08, 4.41, 15.2], [-2.08, 2.94, 17.28], [0.0, 7.36, 17.28], [0.0, 5.89, 19.36], [-2.08, 4.41, 19.36], [-2.08, 2.94, 21.45], [0.0, 7.36, 21.45], [0.01, 5.88, 23.49], [-2.07, 4.4, 23.54], [-2.06, 2.96, 25.66], [0.01, 7.39, 25.57], [-0.04, 5.63, 27.34], [-2.06, 4.27, 27.88], [-0.25, 5.72, 50.94], [2.8, 5.72, 50.55], [2.46, 3.75, 49.28], [-8.26, 16.47, 48.03], [1.76, 6.6, 47.5], [-9.5, 15.15, 45.36], [0.5, 5.26, 44.84], [2.27, 6.21, 43.6], [1.96, 4.21, 42.36], [-0.52, 6.09, 41.84], [2.81, 5.78, 39.65], [0.33, 7.66, 39.13], [0.01, 5.66, 37.89], [1.78, 6.61, 36.65], [-9.72, 15.35, 36.13], [0.51, 5.26, 33.98], [3.59, 5.21, 33.52], [-0.2, 8.09, 32.3], [-0.55, 6.14, 30.98], [2.48, 6.1, 30.6], [-9.27, 12.59, 50.94], [-6.21, 12.58, 50.55], [-6.56, 10.62, 49.28], [-4.79, 11.57, 48.03], [-7.26, 13.47, 47.5], [-6.03, 10.25, 45.36], [-8.51, 12.13, 44.84], [-6.75, 13.07, 43.6], [-7.06, 11.07, 42.36], [-9.54, 12.95, 41.84], [-6.21, 12.65, 39.65], [-8.69, 14.52, 39.13], [-9.0, 12.53, 37.89], [-7.24, 13.47, 36.65], [-6.25, 10.45, 36.13], [-8.47, 12.14, 33.94], [-5.41, 12.13, 33.36], [-9.21, 14.99, 32.28], [-9.55, 13.01, 31.01], [-6.58, 13.16, 30.25], [-5.8, 7.68, 50.94], [-2.74, 7.68, 50.55], [-3.09, 5.72, 49.28], [-1.32, 6.66, 48.03], [-3.79, 8.56, 47.5], [-2.56, 5.34, 45.36], [-5.04, 7.22, 44.84], [-3.28, 8.17, 43.6], [-3.59, 6.17, 42.36], [-6.07, 8.05, 41.84], [-2.74, 7.74, 39.65], [-5.22, 9.62, 39.13], [-5.54, 7.62, 37.89], [-3.77, 8.57, 36.65], [-2.78, 5.54, 36.13], [-5.02, 7.21, 33.97], [-2.01, 7.16, 33.48], [-5.7, 10.14, 32.09], [-5.96, 8.08, 30.96], [-2.94, 8.1, 30.3], [-2.34, 2.78, 50.94], [0.72, 2.77, 50.55], [0.37, 0.81, 49.28], [-10.34, 13.53, 48.03], [-0.32, 3.66, 47.5], [-11.58, 12.21, 45.36], [-1.58, 2.32, 44.84], [0.19, 3.26, 43.6], [-0.12, 1.26, 42.36], [-2.6, 3.14, 41.84], [0.73, 2.84, 39.65], [-1.75, 4.71, 39.13], [-2.07, 2.72, 37.89], [-0.3, 3.66, 36.65], [-11.8, 12.41, 36.13], [-1.54, 2.31, 34.01], [1.51, 2.27, 33.51], [-2.28, 5.15, 32.26], [-2.59, 3.13, 31.1], [0.43, 3.16, 30.45], [-7.19, 15.53, 50.94], [-8.29, 9.64, 50.55], [-4.48, 13.56, 49.28], [-6.87, 8.63, 48.03], [-9.34, 10.52, 47.5], [-3.95, 13.19, 45.36], [-6.43, 15.07, 44.84], [-8.83, 10.13, 43.6], [-4.98, 14.02, 42.36], [-7.46, 15.9, 41.84], [-8.29, 9.7, 39.65], [-10.77, 11.58, 39.13], [-6.92, 15.47, 37.89], [-9.32, 10.53, 36.65], [-4.17, 13.39, 36.13], [-6.37, 15.08, 33.95], [-7.39, 9.15, 33.42], [-11.3, 12.05, 32.28], [-7.5, 15.98, 31.03], [-8.53, 10.03, 30.53], [-3.72, 10.63, 50.94], [-4.83, 4.74, 50.55], [-1.01, 8.66, 49.28], [-3.4, 3.72, 48.03], [-5.87, 5.62, 47.5], [-0.48, 8.29, 45.36], [-2.96, 10.16, 44.84], [-5.36, 5.22, 43.6], [-1.51, 9.11, 42.36], [-3.99, 10.99, 41.84], [-4.82, 4.8, 39.65], [-3.14, 12.56, 39.13], [-3.45, 10.57, 37.89], [-5.85, 5.62, 36.65], [-0.7, 8.48, 36.13], [-2.98, 10.18, 33.94], [-4.03, 4.2, 33.53], [-3.62, 13.08, 32.14], [-4.05, 11.22, 30.75], [-5.07, 5.11, 30.67]], "relaxed_positions_A": [[-8.33, 11.35, 7.32], [-10.41, 10.12, 6.66], [-6.24, 14.7, 8.88], [-8.32, 13.24, 8.98], [-8.32, 11.75, 11.07], [-10.4, 10.27, 11.01], [-6.24, 14.72, 13.12], [-8.32, 13.24, 13.12], [-8.32, 11.77, 15.2], [-10.41, 10.3, 15.2], [-6.24, 14.72, 17.28], [-8.32, 13.24, 17.28], [-8.32, 11.77, 19.36], [-10.41, 10.3, 19.36], [-6.24, 14.72, 21.45], [-8.32, 13.24, 21.45], [-8.33, 11.75, 23.48], [-10.4, 10.27, 23.54], [-6.15, 14.64, 25.61], [-8.35, 13.34, 25.5], [-8.36, 11.45, 27.11], [-10.34, 10.07, 27.79], [-4.16, 5.47, 7.32], [-2.08, 10.12, 6.66], [-2.08, 8.82, 8.88], [-4.16, 7.35, 8.98], [-4.16, 5.87, 11.07], [-2.08, 10.27, 11.01], [-2.08, 8.83, 13.12], [-4.16, 7.36, 13.12], [-4.16, 5.89, 15.2], [-2.08, 10.3, 15.2], [-2.08, 8.83, 17.28], [-4.16, 7.36, 17.28], [-4.16, 5.89, 19.36], [-2.08, 10.3, 19.36], [-2.08, 8.83, 21.45], [-4.16, 7.36, 21.45], [-4.17, 5.88, 23.49], [-2.09, 10.3, 23.52], [-2.08, 8.82, 25.6], [-4.2, 7.41, 25.57], [-4.13, 5.46, 27.12], [-2.0, 10.05, 27.81], [-4.16, 11.35, 7.32], [-6.24, 10.12, 6.66], [-6.24, 8.82, 8.88], [-4.16, 13.24, 8.98], [-4.16, 11.75, 11.07], [-6.24, 10.27, 11.01], [-6.24, 8.83, 13.12], [-4.16, 13.24, 13.12], [-4.16, 11.77, 15.2], [-6.24, 10.3, 15.2], [-6.24, 8.83, 17.28], [-4.16, 13.24, 17.28], [-4.16, 11.77, 19.36], [-6.24, 10.3, 19.36], [-6.24, 8.83, 21.45], [-4.16, 13.24, 21.45], [-4.18, 11.78, 23.58], [-6.25, 10.26, 23.57], [-6.33, 8.85, 25.73], [-4.14, 13.1, 25.78], [-4.16, 11.38, 27.82], [-6.38, 10.16, 27.93], [-8.33, 17.24, 7.32], [2.08, 4.23, 6.66], [-10.4, 14.7, 8.88], [0.0, 1.47, 8.98], [-8.32, 17.64, 11.07], [2.08, 4.38, 11.01], [2.08, 2.94, 13.12], [0.0, 1.47, 13.12], [0.0, 0.0, 15.2], [2.08, 4.41, 15.2], [2.08, 2.94, 17.28], [0.0, 1.47, 17.28], [0.0, 0.0, 19.36], [2.08, 4.41, 19.36], [2.08, 2.94, 21.45], [0.0, 1.47, 21.45], [-12.48, 11.76, 23.52], [2.07, 4.41, 23.54], [2.03, 3.0, 25.68], [0.0, 1.46, 25.64], [-8.26, 17.2, 27.31], [2.05, 4.31, 27.89], [-0.0, 5.47, 7.32], [-2.08, 4.23, 6.66], [-2.08, 2.93, 8.88], [0.0, 7.35, 8.98], [0.0, 5.87, 11.07], [-2.08, 4.38, 11.01], [-2.08, 2.94, 13.12], [0.0, 7.36, 13.12], [0.0, 5.89, 15.2], [-2.08, 4.41, 15.2], [-2.08, 2.94, 17.28], [0.0, 7.36, 17.28], [0.0, 5.89, 19.36], [-2.08, 4.41, 19.36], [-2.08, 2.94, 21.45], [0.0, 7.36, 21.45], [-0.0, 5.88, 23.52], [-2.08, 4.4, 23.54], [-2.07, 2.97, 25.68], [0.01, 7.38, 25.6], [-0.06, 5.66, 27.45], [-2.09, 4.25, 27.89], [-0.28, 5.74, 50.94], [2.78, 5.73, 50.54], [2.43, 3.77, 49.28], [-8.28, 16.49, 48.03], [1.74, 6.61, 47.5], [-9.52, 15.17, 45.36], [0.48, 5.28, 44.84], [2.25, 6.22, 43.6], [1.94, 4.22, 42.35], [-0.54, 6.1, 41.84], [2.79, 5.8, 39.65], [0.31, 7.67, 39.13], [-0.01, 5.68, 37.89], [1.76, 6.62, 36.64], [-9.74, 15.37, 36.13], [0.5, 5.27, 33.96], [3.61, 5.2, 33.5], [-0.18, 8.09, 32.22], [-0.53, 6.14, 30.89], [2.5, 6.09, 30.65], [-9.29, 12.6, 50.94], [-6.23, 12.6, 50.54], [-6.58, 10.64, 49.28], [-4.81, 11.59, 48.03], [-7.28, 13.48, 47.5], [-6.05, 10.26, 45.36], [-8.53, 12.14, 44.84], [-6.77, 13.09, 43.6], [-7.08, 11.09, 42.35], [-9.56, 12.97, 41.84], [-6.23, 12.66, 39.65], [-8.71, 14.54, 39.13], [-9.02, 12.54, 37.89], [-7.26, 13.49, 36.64], [-6.27, 10.46, 36.13], [-8.47, 12.17, 33.93], [-5.41, 12.13, 33.29], [-9.2, 15.0, 32.23], [-9.54, 13.01, 30.96], [-6.56, 13.14, 30.32], [-5.82, 7.7, 50.94], [-2.77, 7.7, 50.54], [-3.11, 5.73, 49.28], [-1.34, 6.68, 48.03], [-3.81, 8.58, 47.5], [-2.58, 5.36, 45.36], [-5.07, 7.24, 44.84], [-3.3, 8.18, 43.6], [-3.61, 6.18, 42.35], [-6.09, 8.06, 41.84], [-2.76, 7.76, 39.65], [-5.24, 9.64, 39.13], [-5.56, 7.64, 37.89], [-3.79, 8.58, 36.64], [-2.8, 5.56, 36.13], [-5.0, 7.21, 33.94], [-2.0, 7.17, 33.41], [-5.7, 10.14, 32.02], [-5.96, 8.09, 30.87], [-2.92, 8.1, 30.35], [-2.36, 2.79, 50.94], [0.7, 2.79, 50.54], [0.35, 0.83, 49.28], [-10.36, 13.55, 48.03], [-0.34, 3.67, 47.5], [-11.6, 12.23, 45.36], [-1.6, 2.33, 44.84], [0.17, 3.28, 43.6], [-0.14, 1.28, 42.35], [-2.62, 3.16, 41.84], [0.71, 2.85, 39.65], [-1.77, 4.73, 39.13], [-2.09, 2.73, 37.89], [-0.32, 3.68, 36.64], [-11.82, 12.42, 36.13], [-1.53, 2.32, 33.99], [1.53, 2.27, 33.49], [-2.26, 5.15, 32.18], [-2.57, 3.13, 31.02], [0.47, 3.12, 30.48], [-7.21, 15.55, 50.94], [-8.31, 9.66, 50.54], [-4.5, 13.58, 49.28], [-6.89, 8.64, 48.03], [-9.36, 10.54, 47.5], [-3.97, 13.21, 45.36], [-6.45, 15.09, 44.84], [-8.85, 10.14, 43.6], [-5.0, 14.03, 42.35], [-7.48, 15.91, 41.84], [-8.31, 9.72, 39.65], [-10.79, 11.6, 39.13], [-6.94, 15.49, 37.89], [-9.34, 10.54, 36.64], [-4.19, 13.4, 36.13], [-6.38, 15.11, 33.93], [-7.35, 9.13, 33.38], [-11.28, 12.05, 32.24], [-7.5, 16.0, 30.97], [-8.56, 10.04, 30.53], [-3.74, 10.64, 50.94], [-4.85, 4.75, 50.54], [-1.03, 8.67, 49.28], [-3.42, 3.74, 48.03], [-5.89, 5.63, 47.5], [-0.5, 8.3, 45.36], [-2.98, 10.18, 44.84], [-5.38, 5.24, 43.6], [-1.53, 9.13, 42.35], [-4.01, 11.01, 41.84], [-4.84, 4.81, 39.65], [-3.16, 12.58, 39.13], [-3.47, 10.58, 37.89], [-5.87, 5.64, 36.64], [-0.72, 8.5, 36.13], [-2.98, 10.18, 33.93], [-4.0, 4.18, 33.48], [-3.6, 13.08, 32.07], [-4.03, 11.21, 30.69], [-5.05, 5.11, 30.66]], "largest_force_eV_per_A": 0.024}, "run_times": ["structure search with the learned potential PET-MAD and D3 (230 atoms): 303 s on 16 vCPUs (AMD EPYC).", "r²SCAN+rVV10 potentials and edges of a bulk crystal in our DFT code, 2 runs (2 to 5 atoms): 10 to 13 s each on 16 vCPUs (Intel Xeon).", "HSE06 band edges of a bulk crystal in our DFT code, 2 runs (2 to 5 atoms): 16 to 19 s each on 16 vCPUs (Intel Xeon).", "r²SCAN+rVV10 relaxation of a slab in our DFT code, 3 runs (110 to 230 atoms): 116 to 659 s each on 16 vCPUs (AMD EPYC).", "r²SCAN+rVV10 single point of a slab in our DFT code (230 atoms): 323 s on 60 vCPUs (Intel Xeon).", "r²SCAN+rVV10 single point of a slab in our DFT code, 2 runs (110 to 120 atoms): 111 to 158 s each on 16 vCPUs (AMD EPYC, Intel Xeon)."]}